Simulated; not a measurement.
{"formula": "FrSeF6", "space_group": "R-3m", "property": "Bader charges", "method": {"name": "r²SCAN, with Bader's analysis of the density", "program": "our DFT code", "known_error": "In our tests on over 100 crystals, our DFT code's and VASP's mean charges of an element differed by 0.01 e in the median, and by about 0.3 e at most, in perchlorates, where our DFT code's match a calculation with all the electrons."}, "notes": ["A Bader charge is not an oxidation state: in a salt it's usually smaller, and in an alloy it also counts how the atoms share the space.", "Our own script averages the atoms' charges, and gives any maximum of the density on a bond between two like atoms of a non-metal or metalloid to those atoms.", "The values leave out spin–orbit coupling.", "The remaining notes are on the crystal's structure and ground state.", "Nearly all the compounds of Fr from which the hull is built are copies of like elements' compounds, so a missing competing phase is likelier than usual.", "r²SCAN can choose the wrong magnetic order, or give one to a crystal that really has none."], "caution": "The crystal's structure or ground state is in some doubt; see the notes after the results.", "values": {"mean_charges_e": {"Fr": 0.98, "Se": 2.78, "F": -0.63}, "mean_basin_volumes_Å3": {"Fr": 40.8, "Se": 7.4, "F": 17.2}}, "structure": {"cell": {"a": 8.087, "c": 8.166}, "sites": [["Fr", "3a", 0, 0, 0], ["Se", "3b", 0, 0, 0.5], ["F", "18h", 0.106, 0.894, 0.6308]], "relaxed_in": "r²SCAN", "starting_structure": "a guess, made by putting other elements into another crystal's structure, with its cell estimated from like compounds, by learned potentials and a fit to DFT's volumes"}, "ground_state": {"method": "r²SCAN", "program": "our DFT code", "energy_above_hull_meV_per_atom": 29, "magnetic_order": "antiferromagnetic", "kind_of_order_is_decided_in_this_method": false}, "notes_on_the_results": {"notes": ["The remaining notes are on the crystal's structure and ground state.", "The magnetic order is undecided, since the lowest states are too close to rank with confidence.", "The gap depends on the order: in r²SCAN and on the same k-points, another state, with a net moment of 1.0 μB per formula unit, has a gap that is 0.26 eV narrower.", "Where a spin is spread over several atoms, as here, the gap in r²SCAN was typically about half of HSE06's in our tests."]}, "run_times": {"this_property": ["Our DFT code, r²SCAN single point with Bader charges (16 atoms, 216 k-points, spin-polarised): 34 s on 16 vCPUs (Intel Xeon)."]}}